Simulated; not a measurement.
{"material": "One layer of ZrS₂ on one polar layer of α-In₂Se₃-type In₂Te₃, in both of its polarities", "series": ["One layer of a semiconductor on one of α-In₂Se₃-type In₂Te₃: the semiconductor, and with it the polar layer's strain changes", "One layer of ZrS₂ on one polar layer: the polar layer, and with it that layer's strain changes"], "method": "Plane-wave PAW DFT in VASP, with static nuclei and a dipole correction, for a free-standing stack. It's relaxed in r²SCAN+rVV10 at 380 eV and 6×6 k-points, and again in each of rev-vdW-DF2 and optB86b-vdW, on that method's own lattice. The cell has 2×2 of the semiconductor, on its own lattice, over √3×√3 of the polar layer, which is strained to fit it. Their lattices are 30° apart. HSE06-D3(BJ) gives single points on the r²SCAN+rVV10 structures, at 350 eV and 3×3 k-points. Levels are generalised Kohn–Sham ones, on the mesh and the lines of symmetry, or for HSE06 on its mesh and at the main method's edges and valleys. Spin–orbit coupling is left out unless it's named, and starts with spin were tried in r²SCAN+rVV10. Each layer's type of structure is assumed, and it may never have been made in that form. In each polarity, every registry in which the layers share a threefold axis was roughly relaxed in rev-vdW-DF2, with the semiconductor as it is and turned by 60°, and all methods take the lowest. No lower symmetry was tried. Where the gap is small in r²SCAN+rVV10, rev-vdW-DF2, rev-vdW-DF2 with spin–orbit coupling and optB86b-vdW, the levels, the step and any moved electrons are from a single point with a smearing of 0.01 eV, in place of 0.05. Where a gap is closed, or so small that the smearing lets charge cross it, those k-points are too few. So unless a doubt says otherwise, the levels there, and any step and moved electrons, are from single points with 18×18 k-points and a smearing of 0.01 eV. Without spin–orbit coupling, so are the other polarity's step and levels, and the energy between the polarities, which then sets the binding energy of the one with the smaller gap. The structures keep the usual settings. The FFT grids are set by hand, so that compared runs share them, and VASP warns wherever one is under its accurate size.", "definitions": "The binding energy is against the layers alone on the same lattice, per area of one interface, and a spacing is between the facing planes of atoms. The potential's step is the electrostatic potential in the vacuum above less that below, and so is positive where the dipole points up. An electron's vacuum level is that much higher below than above. The polarisation is the dipole per area, which is ε₀ times the step. The moved electrons are those that cross the middle of a gap as the layers are put together. A layer's edge is its highest filled or lowest empty state that lies mostly on its atoms, and is null if under 70% of that state does, if it may be a nearly free state, if the filled and empty bands cross, or if none was among the calculated bands. An offset between the layers' edges is also null if it's under 0.2 eV and the bands overlap by over 0.05 eV.", "known_errors": ["These junctions weren't checked against measurements. The polar layer's strain moves its band edges, and a real junction would have a moiré in its place.", "These methods' gaps, HSE06's included, are usually under a free layer's quasiparticle gap, so they can close the gap, and move charge across it, where a real junction wouldn't."], "doubts": ["Some of these results are doubtful; see the notes after them."], "layers_from_the_bottom": [{"layer": "α-In₂Se₃-type In₂Te₃", "structure": "of α-In₂Se₃'s type", "r²SCAN+rVV10": {"own_lattice_constant_A": 4.324, "strain_percent": -1.82, "size_of_its_own_step_V": 1.028}}, {"layer": "ZrS₂", "structure": "octahedral (T)", "r²SCAN+rVV10": {"own_lattice_constant_A": 3.677, "strain_percent": 0.0, "size_of_its_own_step_V": 0.0}}], "polarities": {"its dipole towards the semiconductor, which lies on its fourfold side": {"rev-vdW-DF2's_rough_energy_in_each_registry_meV_per_A2": [0.0, 0.02, 0.07], "binding_energy_meV_per_A2": {"r²SCAN+rVV10": 13.51}, "spacing_A": {"r²SCAN+rVV10": 3.44, "rev-vdW-DF2": 3.29, "optB86b-vdW": 3.29}, "potential's_step_V": {"r²SCAN+rVV10": 0.38}, "electrons_moved_up_to_the_semiconductor_1e12_per_cm2": {"r²SCAN+rVV10": [15.57]}, "note_on_the_edges": "In rev-vdW-DF2 and optB86b-vdW the filled and empty bands cross or nearly touch, so there is little or no gap.", "gap_eV": {"r²SCAN+rVV10": -0.049}, "valence_and_conduction_edges_against_the_vacuum_above_eV": {"r²SCAN+rVV10": [-5.265, -5.314]}, "their_places_in_the_common_cell's_folded_zone": {"r²SCAN+rVV10": ["0.40 of the way from Γ to K, with 100% and 0% on the layers from the bottom", "Γ, with 0% and 100% on the layers from the bottom"]}, "alignment": {"r²SCAN+rVV10": "broken, or nearly so, with the valence edge on the polar layer and the conduction edge on the semiconductor", "rev-vdW-DF2": "gapless or nearly so, with filled and empty bands that cross or touch", "optB86b-vdW": "gapless or nearly so, with filled and empty bands that cross or touch"}, "semiconductor's_valence_and_conduction_edges_over_the_polar_layer's_eV": {"r²SCAN+rVV10": [-1.561, -0.936], "rev-vdW-DF2": [null, null], "optB86b-vdW": [null, null]}, "semiconductor's_edges_against_the_vacuum_below_the_polar_layer_eV": {"r²SCAN+rVV10": [-7.206, -5.694], "rev-vdW-DF2": [null, null], "optB86b-vdW": [null, null]}}, "its dipole away from the semiconductor, which lies on its sixfold side": {"rev-vdW-DF2's_rough_energy_in_each_registry_meV_per_A2": [0.0, 0.08, 0.14], "binding_energy_meV_per_A2": {"r²SCAN+rVV10": 13.56}, "spacing_A": {"r²SCAN+rVV10": 3.44, "rev-vdW-DF2": 3.29, "optB86b-vdW": 3.28}, "potential's_step_V": {"r²SCAN+rVV10": -1.175, "rev-vdW-DF2": -1.144, "optB86b-vdW": -1.151, "HSE06-D3(BJ)": -1.141}, "electrons_moved_up_to_the_semiconductor_1e12_per_cm2": {"r²SCAN+rVV10": [4.32]}, "gap_eV": {"r²SCAN+rVV10": 0.495, "HSE06": 0.804}, "valence_and_conduction_edges_against_the_vacuum_above_eV": {"r²SCAN+rVV10": [-5.808, -5.313], "HSE06": [-5.923, -5.119]}, "their_places_in_the_common_cell's_folded_zone": {"r²SCAN+rVV10": ["0.40 of the way from Γ to K, with 100% and 0% on the layers from the bottom", "Γ, with 1% and 99% on the layers from the bottom"], "rev-vdW-DF2 with spin–orbit coupling": ["Γ, with 74% and 26% on the layers from the bottom", "Γ, with 2% and 98% on the layers from the bottom"], "HSE06": ["0.40 of the way from Γ to K, with 100% and 0% on the layers from the bottom", "Γ, with 1% and 99% on the layers from the bottom"]}, "alignment": {"r²SCAN+rVV10": "staggered, with the valence edge on the polar layer and the conduction edge on the semiconductor", "rev-vdW-DF2": "staggered, with the valence edge on the polar layer and the conduction edge on the semiconductor", "rev-vdW-DF2 with spin–orbit coupling": "broken, or nearly so, with the valence edge on the polar layer and the conduction edge on the semiconductor", "optB86b-vdW": "staggered, with the valence edge on the polar layer and the conduction edge on the semiconductor", "HSE06": "staggered, with the valence edge on the polar layer and the conduction edge on the semiconductor"}, "semiconductor's_valence_and_conduction_edges_over_the_polar_layer's_eV": {"r²SCAN+rVV10": [-1.02, -0.379], "rev-vdW-DF2": [-0.915, -0.305], "rev-vdW-DF2 with spin–orbit coupling": [-1.017, -0.282], "optB86b-vdW": [-0.911, -0.321], "HSE06": [-1.204, -0.399]}, "semiconductor's_edges_against_the_vacuum_below_the_polar_layer_eV": {"r²SCAN+rVV10": [-5.653, -4.138], "rev-vdW-DF2": [-5.483, -4.387], "rev-vdW-DF2 with spin–orbit coupling": [-5.437, -4.378], "optB86b-vdW": [-5.439, -4.344], "HSE06": [-5.986, -3.978]}}}, "changes_as_the_dipole_turns_towards_the_semiconductor": {"energy_meV_per_A2": {"r²SCAN+rVV10": 0.05, "rev-vdW-DF2": -0.44, "optB86b-vdW": -0.52}, "methods_agree_on_the_lower_polarity": "too small to tell in some", "potential's_step_V": {"r²SCAN+rVV10": 1.554, "rev-vdW-DF2": 1.109, "optB86b-vdW": 1.119}, "mean_electrostatic_potential_at_the_semiconductor's_atoms_over_the_polar_layer's_V": {"r²SCAN+rVV10": 0.55, "rev-vdW-DF2": 0.277, "optB86b-vdW": 0.279}, "semiconductor's_valence_edge_over_the_polar_layer's_eV": {"r²SCAN+rVV10": -0.541}, "semiconductor's_conduction_edge_over_the_polar_layer's_eV": {"r²SCAN+rVV10": -0.558}}, "r²SCAN+rVV10_structure_with_the_dipole_towards_the_semiconductor": {"cell_A": [[6.3682, -3.6767, 0.0], [6.3682, 3.6767, 0.0], [0.0, 0.0, 28.0]], "fractional_positions": {"Te": "0.0000 0.0000 0.2524; 0.3334 0.9994 0.3714; 0.0000 0.0000 0.5192; 0.3333 0.3333 0.2529; 0.6672 0.3334 0.3714; 0.3333 0.3333 0.5170; 0.6667 0.6667 0.2524; 0.9994 0.6672 0.3714; 0.6667 0.6667 0.5195", "In": "0.6673 0.9993 0.3064; 0.3336 0.9971 0.4687; 0.9993 0.3334 0.3064; 0.6694 0.3336 0.4687; 0.3334 0.6673 0.3064; 0.9971 0.6694 0.4687", "S": "0.8329 0.8329 0.6424; 0.1661 0.1661 0.7459; 0.8329 0.3342 0.6424; 0.1661 0.6678 0.7459; 0.3342 0.8329 0.6424; 0.6678 0.1661 0.7459; 0.3333 0.3333 0.6437; 0.6667 0.6667 0.7462", "Zr": "0.0000 0.0000 0.6942; 0.9997 0.5002 0.6947; 0.5002 0.9997 0.6947; 0.5002 0.5002 0.6947"}}, "notes_on_the_results": {"doubts": ["In r²SCAN+rVV10, rev-vdW-DF2 and optB86b-vdW the gap with the dipole towards the semiconductor is under 0.15 eV, or closed (bands that overlap can show as a negative gap, or as a small positive one). So small a gap is rough, since the k-mesh and the smearing can move it by a few hundredths of an eV or more.", "In rev-vdW-DF2 with spin–orbit coupling the gap with the dipole away from the semiconductor is under 0.15 eV, or closed (bands that overlap can show as a negative gap, or as a small positive one). So small a gap is rough, since the k-mesh and the smearing can move it by a few hundredths of an eV or more.", "No result for rev-vdW-DF2, spin–orbit coupling: A gap is closed or nearly so, which needs a fine k-mesh. In this cell, spinors on that mesh would take too long.", "No result for HSE06: VASP's electrons didn't converge."]}, "run_times": ["r²SCAN+rVV10 relaxation in VASP, 5 runs (3 to 5 atoms): 58 to 259 s each on 8 vCPUs (AMD EPYC, Intel Xeon).", "rev-vdW-DF2 relaxation in VASP, 3 runs (3 to 5 atoms): 82 to 243 s each on 8 vCPUs (AMD EPYC, Intel Xeon).", "rev-vdW-DF2 relaxation in VASP, 8 runs (27 atoms): 769 to 1,667 s each on 32 vCPUs (AMD EPYC, Intel Xeon).", "r²SCAN+rVV10 relaxation in VASP, 2 runs (27 atoms): 1,304 to 1,760 s each on 32 vCPUs (AMD EPYC, Intel Xeon).", "r²SCAN+rVV10 single point and bands in VASP, 5 runs (27 atoms): 812 to 4,887 s each on 32 vCPUs (AMD EPYC, Intel Xeon).", "r²SCAN+rVV10 single points in VASP (12 atoms): 303 s on 16 vCPUs (AMD EPYC).", "rev-vdW-DF2 single point and bands in VASP, 6 runs (27 atoms): 419 to 2,277 s each on 32 vCPUs (AMD EPYC, Intel Xeon).", "rev-vdW-DF2 single point and bands with spin–orbit coupling in VASP, 4 runs (27 atoms): 2,200 to 10,142 s each on 32 vCPUs (AMD EPYC, Intel Xeon).", "rev-vdW-DF2 single points in VASP (12 atoms): 477 s on 8 vCPUs (Intel Xeon).", "optB86b-vdW relaxation in VASP, 3 runs (3 to 5 atoms): 89 to 123 s each on 8 vCPUs (AMD EPYC).", "optB86b-vdW relaxation in VASP, 3 runs (27 atoms): 529 to 2,273 s each on 32 vCPUs (AMD EPYC, Intel Xeon).", "optB86b-vdW single point and bands in VASP, 6 runs (27 atoms): 512 to 3,282 s each on 32 vCPUs (AMD EPYC, Intel Xeon).", "optB86b-vdW single points in VASP (12 atoms): 372 s on 8 vCPUs (Intel Xeon).", "r²SCAN+rVV10 single points with spin in VASP, 2 runs (27 atoms): 2,950 to 4,960 s each on 32 vCPUs (AMD EPYC).", "r²SCAN+rVV10 single points of the layers, together and alone, in VASP, 2 runs (27 atoms): 478 to 8,227 s each on 32 vCPUs (AMD EPYC).", "HSE06-D3(BJ) single point in VASP (27 atoms): 1,509 s on 32 vCPUs (AMD EPYC).", "hybrid's single point in VASP, with no result: 19,146 s on 32 vCPUs (Intel Xeon)."]}